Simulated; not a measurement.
{"material": "I4₁/amd YPO₄(100) on Fm-3m HfO₂(111)", "family": "junctions of semiconductors and insulators", "design": {"substrate": "HfO2 Fm-3m", "film": "YPO4", "fit": 1}, "method": "One abrupt interface between two stoichiometric slabs in vacuum, at 0 K, with the film strained to the substrate. Indices are on the axes of each space group's standard setting. Each crystal was relaxed beforehand in r²SCAN+rVV10 in VASP. The learned potential PET-MAD ranked its faces and endings, and with D3 chose the arrangement, and but for magnetic metals and some other magnets set the film's thinning and inner displacements and each slab's far face, which DFT holds as they are. r²SCAN+rVV10 in our DFT code (PAW, 480 eV, dipole correction) relaxed up to 6 Å on each side of the interface, and the same atoms of each slab alone, for up to three pairs of endings. The values are those of the pair with the highest work of separation less the cost of its two cuts, which is the potential's less what the bare slabs gain in DFT. Band edges are those of the unstrained bulk crystals in HSE06, plus any spin–orbit shift from r²SCAN in VASP, lined up by the atoms' potentials in each slab's middle, and followed to the interface along any field there.", "check_against_measurements": {"summary": "The valence offsets were compared with published measurements on 103 pairs, whatever face was measured, and the conduction offsets on 40, many of them derived from measured gaps. They were 0.91 and 0.93 eV off (root mean square). Half of the valence offsets were within 0.38 eV, but 19 missed by over 1 eV, and the worst by 3.9 eV. Sorted afterwards, those with a face that is said to be made neutral by a partly filled plane, or with a warning of a field, did no better than predicting no change, and those with a gap of over 6 eV were about 1.2 eV off. The work and the dipole are unchecked. About a fifth of the library was added after this comparison: most of its magnets, ordered alloys and semimetals, every crystal of over 24 atoms, and those with Pr, Nd or a noble gas.", "properties": {"valence offset": {"bar": "missed, with a mean error in a change of 0.92 eV, against a bar of 0.35 and 1.76 for predicting no change", "least_change_taken_as_resolved": "0.95 eV"}, "conduction offset": {"bar": "missed, with a mean error in a change of 0.70 eV, against a bar of 0.35 and 1.42 for predicting no change", "least_change_taken_as_resolved": "0.95 eV"}}}, "known_limit": "Our DFT code often warns that a k-mesh, which is shifted off Γ, lacks the crystal's symmetry. For 107 bulk crystals with that warning, the HSE06 gaps were within 0.1 eV of VASP's. Its effect on the slabs is untested.", "warnings": ["Nothing tests how far the two crystals would react in time, or whether this interface could be grown. Other faces, endings or oxygen contents can give very different values."], "substrate": {"formula": "HfO2", "space_group": "Fm-3m", "lattice_lengths_A": [5.038, 5.038, 5.038], "face": "(111)", "cells_in_the_ending": 1, "outer_planes_before_relaxing": "O, Hf at 0.7 Å, O at 1.5 Å, O at 2.9 Å", "on_the_relaxed_bare_face": "each element's outermost atom lies at a depth of 0.0 Å for O and 0.8 Å for Hf", "hse06_gap_eV": 5.43, "r2scan_rvv10_gap_without_spin_orbit_coupling_eV": 4.29, "spin_orbit_coupling_included": true, "bare_ionisation_energy_eV": 7.86, "bare_electron_affinity_eV": 2.43}, "film": {"formula": "YPO4", "space_group": "I4_1/amd", "lattice_lengths_A": [6.861, 6.861, 6.022], "face": "(100)", "cells_in_the_ending": 1, "outer_planes_before_relaxing": "O₂, Y₂P₂O₄ at 1.2 Å, O₂ at 2.4 Å", "on_the_relaxed_bare_face": "each element's outermost atom lies at a depth of 0.0 Å for O, 1.1 Å for P and 1.2 Å for Y", "note": "The lattice lengths are the unstrained crystal's, and the bare levels the strained film's.", "hse06_gap_eV": 7.87, "r2scan_rvv10_gap_without_spin_orbit_coupling_eV": 6.61, "spin_orbit_coupling_included": true, "bare_ionisation_energy_eV": 8.73, "bare_electron_affinity_eV": 0.86}, "fit": "1 cell of YPO₄(100) on 4 of HfO₂(111), with [001] along [1-21], in 44.0 Å² and 156 atoms; the film is strained by +3.8% and +2.5% in the plane and −1.2% along its normal", "values": {"valence_offset_eV": -0.55, "conduction_offset_eV": 1.89, "work_of_separation_J_per_m2": 1.48, "shortest_distance_across_A": 2.12, "interface_dipole_eV": 0.32, "alignment": "straddling (type I), with the lower conduction edge in HfO₂ and the higher valence edge in HfO₂"}, "standard_errors": {}, "definitions": {"valence_offset_eV": "The film's valence edge less the substrate's.", "conduction_offset_eV": "The film's conduction edge less the substrate's.", "work_of_separation_J_per_m2": "The energy to part the interface into two relaxed slabs, with the film still strained.", "shortest_distance_across_A": "The shortest distance between an atom of the substrate and one of the film.", "interface_dipole_eV": "How far joining raises the film's levels against the substrate's, from where a common vacuum level puts them."}, "search": ["the learned potential PET-MAD, with D3's dispersion, relaxed 32 placings, and has a work of separation of 1.47 J/m² for this one", "HfO₂ ends, before relaxing and in one cell of its face, in O, Hf at 0.7 Å, O at 1.5 Å, O at 2.9 Å", "YPO₄ ends, before relaxing and in one cell of its face, in O₂, Y₂P₂O₄ at 1.2 Å, O₂ at 2.4 Å"], "other_endings": [], "bonding": "shortest distance across 2.12 Å (O–Hf, the film's atom first); contacts within 1.17 times their covalent radii and 0.7 Å of both atoms' shortest: O–Hf 4.5 per nm² at 2.12–2.14 Å, Y–O 4.5 per nm² at 2.27–2.37 Å", "structure": {"cell_A": [[0.0, 6.17, 0.0], [-7.125, 0.0, 0.0], [0.0, 0.0, 53.76]], "symbols": "O Hf O O Hf O O Hf O O Hf O O Hf O O Hf O O Hf O O Hf O O Hf O O Hf O O Hf O O Hf O O Hf O O Hf O O Hf O O Hf O O Hf O O Hf O O Hf O O Hf O O Hf O O Hf O O Hf O O Hf O O Hf O O Hf O O Hf O O Hf O O O Y Y P P O O O O O O O O Y Y P P O O O O O O O O Y Y P P O O O O O O O O Y Y P P O O O O O O O O Y Y P P O O O O O O O O Y Y P P O O O O O O", "substrate_atoms": 84, "positions_from_the_learned_potential_A": [[-3.56, 2.06, 7.0], [-3.57, 6.16, 7.8], [-1.78, 1.03, 8.53], [-3.56, 6.17, 9.94], [-1.79, 1.03, 10.68], [-3.56, 2.06, 11.4], [-1.78, 1.03, 12.87], [-3.56, 2.06, 13.6], [-3.56, 0.0, 14.33], [-3.56, 2.06, 15.78], [-3.56, 0.0, 16.51], [-1.78, 1.03, 17.24], [-3.56, 0.0, 18.69], [-1.78, 1.03, 19.42], [-3.56, 2.06, 20.14], [-1.78, 1.01, 21.59], [-3.55, 2.06, 22.36], [-3.57, 0.07, 23.07], [-3.4, 2.0, 24.74], [-3.56, 6.15, 25.22], [-1.78, 0.2, 26.46], [-5.34, 5.14, 7.0], [-5.35, 3.08, 7.8], [-3.56, 4.11, 8.53], [-5.34, 3.08, 9.94], [-3.57, 4.11, 10.68], [-5.34, 5.14, 11.4], [-3.56, 4.11, 12.87], [-5.34, 5.14, 13.6], [-5.34, 3.09, 14.33], [-5.34, 5.14, 15.78], [-5.34, 3.09, 16.51], [-3.56, 4.11, 17.24], [-5.34, 3.09, 18.69], [-3.56, 4.11, 19.42], [-5.34, 5.14, 20.14], [-3.6, 4.13, 21.65], [-5.35, 5.21, 22.3], [-5.34, 2.91, 23.21], [-5.34, 5.14, 24.4], [-5.34, 3.23, 25.33], [-3.61, 4.21, 25.88], [-7.12, 2.06, 7.0], [-0.0, 6.16, 7.8], [-5.34, 1.03, 8.53], [-7.12, 6.17, 9.94], [-5.35, 1.03, 10.68], [-0.0, 2.06, 11.4], [-5.34, 1.03, 12.87], [0.0, 2.06, 13.6], [-0.0, 0.0, 14.33], [0.0, 2.06, 15.78], [-0.0, 0.0, 16.51], [-5.34, 1.03, 17.24], [-0.0, 0.0, 18.69], [-5.34, 1.03, 19.42], [0.0, 2.06, 20.14], [-5.34, 1.02, 21.57], [-0.02, 2.06, 22.37], [-7.11, 0.07, 23.07], [-0.17, 2.0, 24.74], [-0.0, 6.15, 25.22], [-5.34, 0.69, 26.26], [-1.78, 5.14, 7.0], [-1.78, 3.08, 7.8], [-7.12, 4.11, 8.53], [-1.78, 3.08, 9.94], [-0.01, 4.11, 10.68], [-1.78, 5.14, 11.4], [-0.0, 4.11, 12.87], [-1.78, 5.14, 13.6], [-1.78, 3.09, 14.33], [-1.78, 5.14, 15.78], [-1.78, 3.09, 16.51], [-0.0, 4.11, 17.24], [-1.78, 3.09, 18.69], [0.0, 4.11, 19.42], [-1.78, 5.14, 20.14], [-7.09, 4.13, 21.65], [-1.78, 5.15, 22.29], [-1.78, 3.06, 23.04], [-1.78, 5.15, 24.36], [-1.78, 3.3, 25.28], [-7.07, 4.21, 25.88], [-1.78, 6.08, 46.76], [-5.34, 0.33, 46.76], [-5.34, 2.3, 45.54], [-1.78, 4.1, 45.54], [-1.78, 0.94, 45.65], [-5.34, 5.47, 45.65], [-2.98, 1.94, 45.66], [-4.14, 4.47, 45.66], [-0.57, 1.95, 45.66], [-6.54, 4.47, 45.66], [-5.34, 0.23, 44.37], [-1.78, 0.01, 44.37], [-5.34, 2.97, 43.38], [-1.78, 3.44, 43.38], [-1.78, 5.54, 42.19], [-5.34, 0.87, 42.19], [-5.34, 3.98, 42.2], [-1.78, 2.43, 42.2], [-6.56, 4.93, 42.19], [-0.56, 1.48, 42.19], [-4.12, 4.94, 42.19], [-3.0, 1.48, 42.2], [-1.78, 3.41, 40.99], [-5.33, 3.0, 40.99], [-1.77, 6.09, 39.99], [-5.35, 0.33, 39.99], [-5.34, 2.43, 38.8], [-1.78, 3.98, 38.8], [-1.78, 0.91, 38.79], [-5.34, 5.51, 38.8], [-3.0, 1.86, 38.79], [-4.12, 4.55, 38.8], [-0.56, 1.87, 38.8], [-6.55, 4.55, 38.8], [-5.35, 0.33, 37.6], [-1.77, 6.09, 37.6], [-5.34, 3.0, 36.6], [-1.78, 3.41, 36.59], [-1.78, 5.52, 35.4], [-5.34, 0.89, 35.4], [-5.34, 4.0, 35.4], [-1.78, 2.42, 35.4], [-6.56, 4.95, 35.4], [-0.56, 1.47, 35.4], [-4.13, 4.95, 35.4], [-2.99, 1.46, 35.4], [-1.78, 3.41, 34.21], [-5.33, 3.0, 34.21], [-1.77, 6.09, 33.2], [-5.35, 0.33, 33.2], [-5.34, 2.43, 32.01], [-1.78, 3.98, 32.0], [-1.78, 0.89, 32.0], [-5.34, 5.51, 32.0], [-2.99, 1.86, 32.0], [-4.12, 4.55, 32.02], [-0.56, 1.86, 32.0], [-6.56, 4.55, 32.01], [-5.34, 0.34, 30.82], [-1.78, 6.06, 30.82], [-5.34, 3.05, 29.84], [-1.78, 3.41, 29.79], [-1.78, 5.49, 28.54], [-5.34, 0.96, 28.58], [-5.34, 4.06, 28.66], [-1.78, 2.33, 28.68], [-6.56, 5.01, 28.63], [-0.55, 1.4, 28.74], [-4.13, 5.01, 28.63], [-3.01, 1.4, 28.74], [-1.78, 3.19, 27.41], [-5.34, 3.04, 27.49]], "relaxed_positions_A": [[-3.56, 2.06, 7.0], [-3.57, 6.16, 7.8], [-1.78, 1.03, 8.53], [-3.56, 6.17, 9.94], [-1.79, 1.03, 10.68], [-3.56, 2.06, 11.4], [-1.78, 1.03, 12.87], [-3.56, 2.06, 13.6], [-3.56, 0.0, 14.33], [-3.56, 2.06, 15.78], [-3.56, 0.0, 16.51], [-1.78, 1.03, 17.24], [-3.56, 0.0, 18.69], [-1.78, 1.03, 19.42], [-3.56, 2.06, 20.14], [-1.78, 1.01, 21.59], [-3.55, 2.06, 22.38], [-3.57, 0.06, 23.07], [-3.38, 1.99, 24.71], [-3.56, 6.15, 25.22], [-1.78, 0.19, 26.46], [-5.34, 5.14, 7.0], [-5.35, 3.08, 7.8], [-3.56, 4.11, 8.53], [-5.34, 3.08, 9.94], [-3.57, 4.11, 10.68], [-5.34, 5.14, 11.4], [-3.56, 4.11, 12.87], [-5.34, 5.14, 13.6], [-5.34, 3.09, 14.33], [-5.34, 5.14, 15.78], [-5.34, 3.09, 16.51], [-3.56, 4.11, 17.24], [-5.34, 3.09, 18.69], [-3.56, 4.11, 19.42], [-5.34, 5.14, 20.14], [-3.6, 4.13, 21.64], [-5.34, 5.2, 22.32], [-5.34, 2.92, 23.21], [-5.34, 5.15, 24.41], [-5.34, 3.21, 25.35], [-3.61, 4.2, 25.86], [-7.12, 2.06, 7.0], [-0.0, 6.16, 7.8], [-5.34, 1.03, 8.53], [-7.12, 6.17, 9.94], [-5.35, 1.03, 10.68], [-0.0, 2.06, 11.4], [-5.34, 1.03, 12.87], [0.0, 2.06, 13.6], [0.0, 0.0, 14.33], [0.0, 2.06, 15.78], [0.0, 0.0, 16.51], [-5.34, 1.03, 17.24], [0.0, 0.0, 18.69], [-5.34, 1.03, 19.42], [0.0, 2.06, 20.14], [-5.34, 1.02, 21.57], [-0.01, 2.06, 22.38], [-7.11, 0.06, 23.07], [-0.18, 1.99, 24.71], [-0.0, 6.15, 25.22], [-5.34, 0.74, 26.25], [-1.78, 5.14, 7.0], [-1.78, 3.08, 7.8], [-7.12, 4.11, 8.53], [-1.78, 3.08, 9.94], [-0.01, 4.11, 10.68], [-1.78, 5.14, 11.4], [0.0, 4.11, 12.87], [-1.78, 5.14, 13.6], [-1.78, 3.09, 14.33], [-1.78, 5.14, 15.78], [-1.78, 3.09, 16.51], [0.0, 4.11, 17.24], [-1.78, 3.09, 18.69], [0.0, 4.11, 19.42], [-1.78, 5.14, 20.14], [-7.09, 4.13, 21.64], [-1.78, 5.15, 22.29], [-1.78, 3.07, 23.03], [-1.78, 5.16, 24.36], [-1.78, 3.31, 25.28], [-7.07, 4.2, 25.86], [-1.78, 6.1, 46.76], [-5.34, 0.36, 46.76], [-5.34, 2.33, 45.54], [-1.78, 4.13, 45.54], [-1.78, 0.97, 45.65], [-5.34, 5.49, 45.65], [-2.98, 1.97, 45.66], [-4.14, 4.49, 45.66], [-0.58, 1.97, 45.66], [-6.54, 4.49, 45.67], [-5.34, 0.26, 44.38], [-1.78, 0.03, 44.38], [-5.34, 2.99, 43.39], [-1.78, 3.47, 43.39], [-1.78, 5.57, 42.2], [-5.34, 0.89, 42.2], [-5.34, 4.0, 42.2], [-1.78, 2.46, 42.2], [-6.56, 4.96, 42.19], [-0.56, 1.5, 42.2], [-4.12, 4.96, 42.2], [-3.0, 1.5, 42.2], [-1.79, 3.44, 41.0], [-5.34, 3.02, 41.0], [-1.77, 6.11, 39.99], [-5.35, 0.35, 39.99], [-5.34, 2.46, 38.8], [-1.78, 4.0, 38.8], [-1.78, 0.93, 38.8], [-5.34, 5.53, 38.8], [-3.0, 1.89, 38.8], [-4.12, 4.58, 38.8], [-0.56, 1.89, 38.8], [-6.56, 4.57, 38.8], [-5.35, 0.35, 37.61], [-1.77, 6.11, 37.61], [-5.34, 3.02, 36.6], [-1.78, 3.44, 36.6], [-1.78, 5.54, 35.41], [-5.34, 0.92, 35.41], [-5.34, 4.02, 35.41], [-1.78, 2.44, 35.41], [-6.56, 4.97, 35.41], [-0.56, 1.49, 35.41], [-4.13, 4.98, 35.41], [-2.99, 1.48, 35.41], [-1.79, 3.44, 34.22], [-5.34, 3.02, 34.22], [-1.77, 6.11, 33.21], [-5.35, 0.35, 33.21], [-5.34, 2.45, 32.03], [-1.78, 4.0, 32.01], [-1.78, 0.92, 32.0], [-5.34, 5.53, 32.01], [-2.99, 1.88, 32.0], [-4.12, 4.58, 32.02], [-0.56, 1.88, 32.0], [-6.56, 4.57, 32.02], [-5.34, 0.36, 30.82], [-1.78, 6.08, 30.82], [-5.34, 3.09, 29.84], [-1.78, 3.43, 29.78], [-1.78, 5.51, 28.56], [-5.34, 0.99, 28.6], [-5.34, 4.08, 28.66], [-1.78, 2.35, 28.68], [-6.56, 5.04, 28.61], [-0.55, 1.42, 28.73], [-4.13, 5.04, 28.61], [-3.01, 1.42, 28.73], [-1.78, 3.21, 27.4], [-5.34, 3.07, 27.49]], "largest_force_eV_per_A": 0.026}, "notes_on_the_results": {"warnings": ["In the slab of YPO₄, the elements' potentials have shifted from the bulk's by amounts that differ by 0.45 eV, and their mean places its edges."]}, "run_times": ["structure search with the learned potential PET-MAD and D3 (156 atoms): 636 s on 16 vCPUs (Intel Xeon).", "r²SCAN+rVV10 potentials and edges of a bulk crystal in our DFT code, 2 runs (3 to 12 atoms): 7 to 15 s each on 16 vCPUs (Intel Xeon).", "HSE06 band edges of a bulk crystal in our DFT code, 2 runs (3 to 12 atoms): 8 to 9 s each on 16 vCPUs (AMD EPYC, Intel Xeon).", "r²SCAN+rVV10 relaxation of a slab in our DFT code, 3 runs (72 to 156 atoms): 53 to 736 s each on 16 vCPUs (AMD EPYC).", "r²SCAN+rVV10 single point of a slab in our DFT code, 3 runs (72 to 156 atoms): 40 to 252 s each on 16 vCPUs (AMD EPYC, Intel Xeon)."]}